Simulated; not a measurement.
{"reaction": "V(N(CH3)2)4 + Zn(C2H5)2 → V(N(CH3)2)3(C2H5) + Zn(N(CH3)2)(C2H5)", "what": "Exchange of ligands in the gas: N(CH3)2 on V changes places with C2H5 on the Zn of Zn(C2H5)2.", "about": "One reaction of two uncharged molecules in the gas. The first is a precursor for atomic layer or chemical vapour deposition, a fragment of one or the product of its earlier exchanges, and the other a co-reactant, etchant, by-product or radical that it may meet. Such reactions run where doses overlap, and are only analogues of those on a surface. The reaction was listed by rule, so the same pair may react faster in another way, and its molecules may never have been made. Each is taken as a monomer, though some, such as BH3 and many of Al's, dimerise. Formulas show which atoms are joined, and no multiple bonds.", "method": {"program": "PySCF 2.15.1, in Gaussian basis sets with density fitting. Elements beyond Kr have scalar-relativistic core potentials, and lighter ones no relativity.", "search": "The learned potential OrbMol-v2 searched each molecule's shapes, conformers and spins. It sought the path from random guesses with the bonds half made, and by drawing the free molecules together, and followed each saddle down on both sides. Isomers of one complex are taken to interconvert freely.", "structures": "The lowest few forms of each molecule and the lowest path's saddles were relaxed in ωB97X-D3(BJ), in def2-TZVP with def2-SVP on C and H. So were that path's intermediates, and the reactants' complex and the deepest one where the potential binds them by over 34 kJ/mol, in one whole spin. That functional also gave the harmonic vibrations (by finite differences), the dipoles, the Mayer bond orders and the Hirshfeld charges, whose free atoms are spherical, spin-restricted Hartree–Fock ones.", "energies": "Single points on those structures in def2-TZVPD, with no counterpoise correction. ωB97M-V is the main method, and each molecule has the spin that is lowest in it. Open shells are unrestricted, and so is a singlet saddle, pair's complex or molecule with a partly filled d shell, where ωB97X-D3(BJ) finds that lower. Those states were tested for stability only in that functional, from which the others start. The d⁰ molecules of Cr, Ru and Os were tested too, unless a doubt says otherwise, but are taken as open shells only where all four functionals prefer that by 8 kJ/mol or more, since exact exchange favours it. Other singlet molecules are restricted and untested. r²SCAN has no exact exchange, and usually puts barriers too low. Spin–orbit coupling is left out, but for the levels of free O, OH and halogen atoms, which are from separate first-order PBE0 runs in our DFT code.", "thermal_terms": "Ideal gases at 1 bar, of rigid rotors with unscaled harmonic vibrations, each in one conformer. The entropy of modes under about 100 cm⁻¹ is damped by Grimme's formula. All the methods share these terms."}, "known_errors": ["Against measurements on small molecules, ωB97M-V missed three of our five marks. Its reaction enthalpies are off by 7 kJ/mol on average (8%) in 27 cases with no transition metal, which passed, and by 20 (24%) in 14 with one, which missed. Its 16 rates of abstraction are off threefold on average, which passed. Its 12 other rates are off twentyfold, and their changes between like cases by 106%, which missed. The worst are its only two of transition metals: Ti(NMe2)4 with NH3 is ten million times too slow, for no known reason, and Fe(CO)4 with H2, which changes spin, 20,000 times too fast. Its 20 activation energies are off by 7 kJ/mol (42%), which missed. In that order CCSD(T), which lacks that Ti case, is off by 6%, 16%, elevenfold, eightfold and 21%. Four more cases have no calculated rate. Nearly all the rates are of silanes and germanes, and none is of Mo, W, Ru, Rh or Ir, nor of an exchange between centres, a silylation, an addition to an oxo or a transfer of O.", "In 47 random cases with a rate, most of them small, a separate search from other random starts gave one over ten times higher in 1 (2%), by 300,000 times, and over ten times lower in 2.", "DFT refines only the potential's lowest saddle for a stage, unless that fails. "], "molecules": {"V(N(CH3)2)4": {"spin": "doublet", "reacting_bonds": ["V–N 1.85 Å, order 0.95"], "charges_e": ["V +0.43"], "dipole_D": 0.0, "symmetry_number": 4}, "Zn(C2H5)2": {"spin": "singlet", "reacting_bonds": ["Zn–C 1.96 Å, order 0.97"], "charges_e": ["Zn +0.48"], "dipole_D": 0.13, "symmetry_number": 2}, "V(N(CH3)2)3(C2H5)": {"spin": "doublet", "reacting_bonds": ["V–C 2.04 Å, order 1.05"], "charges_e": ["V +0.41"], "dipole_D": 1.12, "symmetry_number": 1}, "Zn(N(CH3)2)(C2H5)": {"spin": "singlet", "reacting_bonds": ["Zn–N 1.82 Å, order 0.98"], "charges_e": ["Zn +0.50"], "dipole_D": 0.35, "symmetry_number": 1}}, "reaction_enthalpy_at_298_K_kJ_mol": {"ωB97M-V": 63.8, "PW6B95-D3(BJ)": 66.6, "PBE0-D3(BJ)": 66.2, "r²SCAN-D4": 67.2, "range": "3.4 kJ/mol, 5% of their mean size", "signs": "agree"}, "of_which_zero_point_kJ_mol": -2.0, "reaction_entropy_at_298_K_J_mol_K": 30.4, "ωB97M-V_reaction_free_energy_at_1_bar_kJ_mol": {"100 °C": 52.5, "200 °C": 49.6, "300 °C": 46.6, "400 °C": 43.7}, "paths": [{"whole_spin": "doublet", "tries": 272, "path": "The lowest found, which DFT didn't confirm whole, so it has no rate. A lower one may exist.", "stages": [{"no_saddle_in_DFT": "The potential has one between the reactants' complex and the products' complex. Its run crashed, or ran out of time or memory."}], "lowest_complexes_found": [{"what": "the reactants' complex", "enthalpy_over_the_free_reactants_at_298_K_kJ_mol": {"ωB97M-V": -34.9, "PW6B95-D3(BJ)": -33.4, "PBE0-D3(BJ)": -28.0, "r²SCAN-D4": -31.3, "range": "6.9 kJ/mol, 22% of their mean size", "signs": "agree"}, "entropy_at_298_K_J_mol_K": -196.3, "parting": ["V–N 1.89 Å, order 0.82", "Zn–C 2.00 Å, order 0.95"], "forming": ["V–C 3.72 Å, order 0.06", "Zn–N 2.36 Å, order 0.11"], "charge_on_the_first_reactants_atoms_e": 0.22, "spin_on_them": 0.99}]}], "run_times": ["search over shapes, conformers and spins, with the learned potential OrbMol-v2, 2 runs (35 to 37 atoms): 176 to 221 s each on 16 vCPUs (AMD EPYC).", "ωB97X-D3(BJ) relaxations and vibrations, and single points in four functionals, in PySCF, 2 runs (35 to 37 atoms): 8,262 to 9,527 s each on 16 vCPUs (AMD EPYC).", "search over shapes, conformers and spins, with the learned potential OrbMol-v2, 2 runs (15 to 17 atoms): 30 to 48 s each on 4 vCPUs (AMD EPYC).", "ωB97X-D3(BJ) relaxations and vibrations, and single points in four functionals, in PySCF, 2 runs (15 to 17 atoms): 303 to 546 s each on 8 vCPUs (AMD EPYC).", "search for a reaction's path, with the learned potential OrbMol-v2 (52 atoms): 8,842 s on 16 vCPUs (AMD EPYC).", "a saddle search in PySCF, with no result as it passed its time limit: 60,004 s on 32 vCPUs (AMD EPYC).", "a saddle search in PySCF, with no result as it passed its time limit: 60,004 s on 60 vCPUs (Intel Xeon).", "ωB97X-D3(BJ) relaxation of a complex, its vibrations, and single points in four functionals, in PySCF (52 atoms): 28,932 s on 32 vCPUs (AMD EPYC).", "search for a reaction's path, with the learned potential OrbMol-v2 (52 atoms): 3,112 s on 32 vCPUs (Intel Xeon)."]}